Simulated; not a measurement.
{"series": "Adsorption of the hydrides of C, N, O and F on hydroxylated monoclinic HfO₂(001), with 7.6 bridging OH per nm², beyond DFT", "what_changes": "the element", "about": "These values are gathered from the members' own records, and the series may have further members that aren't given here. A pair of members is compared in the methods that have both. The methods disagree on it if two put it in opposite orders, each by more than any stated margin, and it's otherwise too close to tell if one is within that margin. Signs are counted likewise. A percentage is null where the mean size is within the margin. Agreement between methods doesn't show that they're right.", "quantities": [{"quantity": "adsorption energy, in eV", "methods_and_checks": ["Plane-wave PAW DFT, with one adsorbate in a periodic slab's cell. A learned potential proposed the poses, r²SCAN+rVV10 relaxed the best, and the other functionals took its lowest structure, which they relaxed again on metals and left as it was elsewhere, so another form may be lower in them. Each value is for the lowest structure found in which the adsorbate stays whole, counted from the clean slab and the free adsorbate, and is negative for binding. A member that reacted in every start, or in effect in its lowest structure, is missing. Reactions weren't searched for and no barrier was calculated, so a member with no remark on a lower product may be only metastable too. Members can also differ in their cell, as each one's coverage shows, and unlike surfaces in their slab's thickness and in how fully they're ended. The methods beyond DFT are single points on r²SCAN+rVV10's structures. The RPA takes the whole slab and PBEsol's orbitals, and rSE adds renormalised single excitations. A CCSD(T)-corrected value is RPA+rSE's on the slab, or failing that r²SCAN+rVV10's, plus CCSD(T)'s difference from it on a capped cluster."], "members": [{"member": "NH3", "note": "0.9 per nm²; N bonded to the surface's Hf at 2.37 Å, hydrogen-bonded; in r²SCAN+rVV10 its class is unchecked against measurements; in RPA+rSE its class is unchecked against measurements", "RPA+rSE": -1.19, "RPA": -1.06, "r²SCAN+rVV10": -1.19, "rev-vdW-DF2": -1.05, "RPBE-D3": -0.98, "HSE06-D3": -1.13, "ωB97M-V": -1.17}, {"member": "H2O", "note": "0.9 per nm²; O bonded to the surface's Hf at 2.34 Å, hydrogen-bonded; in r²SCAN+rVV10 its class is unchecked against measurements; in RPA+rSE its class is unchecked against measurements", "RPA+rSE": -1.0, "RPA": -0.83, "r²SCAN+rVV10": -1.01, "rev-vdW-DF2": -0.84, "RPBE-D3": -0.73, "HSE06-D3": -0.88, "ωB97M-V": -0.97}, {"member": "HF", "note": "0.9 per nm²; F bonded to the surface's Hf at 2.42 Å, hydrogen-bonded; the search also met a lower product of a reaction, at -1.67 eV in r²SCAN+rVV10; in r²SCAN+rVV10 its class is unchecked against measurements; in RPA+rSE its class is unchecked against measurements", "RPA+rSE": -0.73, "RPA": -0.54, "r²SCAN+rVV10": -0.79, "rev-vdW-DF2": -0.68, "RPBE-D3": -0.55, "HSE06-D3": -0.64, "ωB97M-V": -0.7}], "agreement": {"margin": 0.05, "all methods": {"on_each_member's_sign": {"agree": 3, "disagree": 0}, "on_each_pair's_order": {"agree": 3, "disagree": 0}}, "RPA against RPA+rSE": {"on_each_member's_sign": {"agree": 3, "disagree": 0}, "on_each_pair's_order": {"agree": 3, "disagree": 0}, "mean_difference": 0.163, "mean_absolute_difference_as_percent_of_the_mean_size": 16.8, "mean_absolute_difference_in_changes_between_members_as_percent_of_their_mean_size": 13.0}, "r²SCAN+rVV10 against RPA+rSE": {"on_each_member's_sign": {"agree": 3, "disagree": 0}, "on_each_pair's_order": {"agree": 3, "disagree": 0}, "mean_difference": -0.0233, "mean_absolute_difference_as_percent_of_the_mean_size": 2.4, "mean_absolute_difference_in_changes_between_members_as_percent_of_their_mean_size": 13.0}, "rev-vdW-DF2 against RPA+rSE": {"on_each_member's_sign": {"agree": 3, "disagree": 0}, "on_each_pair's_order": {"agree": 3, "disagree": 0}, "mean_difference": 0.117, "mean_absolute_difference_as_percent_of_the_mean_size": 12.0, "mean_absolute_difference_in_changes_between_members_as_percent_of_their_mean_size": 23.9}, "RPBE-D3 against RPA+rSE": {"on_each_member's_sign": {"agree": 3, "disagree": 0}, "on_each_pair's_order": {"agree": 3, "disagree": 0}, "mean_difference": 0.22, "mean_absolute_difference_as_percent_of_the_mean_size": 22.6, "mean_absolute_difference_in_changes_between_members_as_percent_of_their_mean_size": 19.6}, "HSE06-D3 against RPA+rSE": {"on_each_member's_sign": {"agree": 3, "disagree": 0}, "on_each_pair's_order": {"agree": 3, "disagree": 0}, "mean_difference": 0.09, "mean_absolute_difference_as_percent_of_the_mean_size": 9.2, "mean_absolute_difference_in_changes_between_members_as_percent_of_their_mean_size": 13.0}, "ωB97M-V against RPA+rSE": {"on_each_member's_sign": {"agree": 3, "disagree": 0}, "on_each_pair's_order": {"agree": 3, "disagree": 0}, "mean_difference": 0.0267, "mean_absolute_difference_as_percent_of_the_mean_size": 2.7, "mean_absolute_difference_in_changes_between_members_as_percent_of_their_mean_size": 2.2}}}]}